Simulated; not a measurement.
{"series": "Paramagnetic defects on a site of Zr in zircon, ZrSiO₄, at the charge 0", "what_changes": "what is there (a small v is a vacancy)", "about": "These values are gathered from the members' own records, and the series may have further members that aren't given here. A pair of members is compared in the methods that have both. The methods disagree on it if two put it in opposite orders, each by more than any stated margin, and it's otherwise too close to tell if one is within that margin. Signs are counted likewise. A percentage is null where the mean size is within the margin. Agreement between methods doesn't show that they're right.", "quantities": [{"quantity": "the principal hyperfine coupling of ¹⁷O, for the shell and along the axis where it's largest in HSE06, in MHz", "methods_and_checks": ["These are calculated by DFT in VASP, in HSE06, a dielectric-dependent PBE0, r²SCAN and PBEsol, all at HSE06's static structure, with no spin–orbit coupling. Even in the hybrids, a small isotropic part can be off by tens of per cent or more for that reason, as each record's tests on radicals show. Each cell has one k-point. For the same spin density a coupling goes as 1/S. Against measured couplings, HSE06's median error in size was 7% for nuclei other than transition-metal guests' own, which passed our check, and 39% for those, which missed it: d³ and d⁵ ions were too small, and the d⁷ and d⁸ ions of Co, Ni and Cu too large."], "members": [{"member": "La_Zr, S = 1/2", "note": "a small coupling of Zr is rough", "HSE06": -238.0, "DD-PBE0": -240.0, "r²SCAN": -238.0, "PBEsol": -165.0}, {"member": "Y_Zr, S = 1/2", "note": "a small coupling of Zr is rough", "HSE06": -236.0, "DD-PBE0": -238.0, "r²SCAN": -230.0, "PBEsol": -150.0}], "agreement": {"margin": 1.0, "all methods": {"on_each_member's_sign": {"agree": 2, "disagree": 0}, "on_each_pair's_order": {"agree": 1, "disagree": 0}}, "DD-PBE0 against HSE06": {"on_each_member's_sign": {"agree": 2, "disagree": 0}, "on_each_pair's_order": {"agree": 1, "disagree": 0}, "mean_difference": -2.0, "mean_absolute_difference_as_percent_of_the_mean_size": 0.8, "mean_absolute_difference_in_changes_between_members_as_percent_of_their_mean_size": 0.0}, "r²SCAN against HSE06": {"on_each_member's_sign": {"agree": 2, "disagree": 0}, "on_each_pair's_order": {"agree": 1, "disagree": 0}, "mean_difference": 3.0, "mean_absolute_difference_as_percent_of_the_mean_size": 1.3, "mean_absolute_difference_in_changes_between_members_as_percent_of_their_mean_size": 300.0}, "PBEsol against HSE06": {"on_each_member's_sign": {"agree": 2, "disagree": 0}, "on_each_pair's_order": {"agree": 1, "disagree": 0}, "mean_difference": 79.5, "mean_absolute_difference_as_percent_of_the_mean_size": 33.5, "mean_absolute_difference_in_changes_between_members_as_percent_of_their_mean_size": 650.0}}}, {"quantity": "the principal hyperfine coupling of ²⁹Si, for the shell and along the axis where it's largest in HSE06, in MHz", "methods_and_checks": ["These are calculated by DFT in VASP, in HSE06, a dielectric-dependent PBE0, r²SCAN and PBEsol, all at HSE06's static structure, with no spin–orbit coupling. Even in the hybrids, a small isotropic part can be off by tens of per cent or more for that reason, as each record's tests on radicals show. Each cell has one k-point. For the same spin density a coupling goes as 1/S. Against measured couplings, HSE06's median error in size was 7% for nuclei other than transition-metal guests' own, which passed our check, and 39% for those, which missed it: d³ and d⁵ ions were too small, and the d⁷ and d⁸ ions of Co, Ni and Cu too large."], "members": [{"member": "La_Zr, S = 1/2", "note": "a small coupling of Zr is rough", "HSE06": 26.2, "DD-PBE0": 26.4, "r²SCAN": 25.0, "PBEsol": 19.2}, {"member": "Y_Zr, S = 1/2", "note": "a small coupling of Zr is rough", "HSE06": 24.9, "DD-PBE0": 25.1, "r²SCAN": 23.3, "PBEsol": 17.1}], "agreement": {"margin": 1.0, "all methods": {"on_each_member's_sign": {"agree": 2, "disagree": 0}, "on_each_pair's_order": {"agree": 1, "disagree": 0}}, "DD-PBE0 against HSE06": {"on_each_member's_sign": {"agree": 2, "disagree": 0}, "on_each_pair's_order": {"agree": 1, "disagree": 0}, "mean_difference": 0.2, "mean_absolute_difference_as_percent_of_the_mean_size": 0.8, "mean_absolute_difference_in_changes_between_members_as_percent_of_their_mean_size": 0.0}, "r²SCAN against HSE06": {"on_each_member's_sign": {"agree": 2, "disagree": 0}, "on_each_pair's_order": {"agree": 1, "disagree": 0}, "mean_difference": -1.4, "mean_absolute_difference_as_percent_of_the_mean_size": 5.5, "mean_absolute_difference_in_changes_between_members_as_percent_of_their_mean_size": 30.8}, "PBEsol against HSE06": {"on_each_member's_sign": {"agree": 2, "disagree": 0}, "on_each_pair's_order": {"agree": 1, "disagree": 0}, "mean_difference": -7.4, "mean_absolute_difference_as_percent_of_the_mean_size": 29.0, "mean_absolute_difference_in_changes_between_members_as_percent_of_their_mean_size": 61.5}}}, {"quantity": "the principal hyperfine coupling of ⁹¹Zr, for the shell and along the axis where it's largest in HSE06, in MHz", "methods_and_checks": ["These are calculated by DFT in VASP, in HSE06, a dielectric-dependent PBE0, r²SCAN and PBEsol, all at HSE06's static structure, with no spin–orbit coupling. Even in the hybrids, a small isotropic part can be off by tens of per cent or more for that reason, as each record's tests on radicals show. Each cell has one k-point. For the same spin density a coupling goes as 1/S. Against measured couplings, HSE06's median error in size was 7% for nuclei other than transition-metal guests' own, which passed our check, and 39% for those, which missed it: d³ and d⁵ ions were too small, and the d⁷ and d⁸ ions of Co, Ni and Cu too large."], "members": [{"member": "La_Zr, S = 1/2", "note": "a small coupling of Zr is rough", "HSE06": 12.3, "DD-PBE0": 11.7, "r²SCAN": 9.85, "PBEsol": 8.46}, {"member": "Y_Zr, S = 1/2", "note": "a small coupling of Zr is rough", "HSE06": 12.0, "DD-PBE0": 12.0, "r²SCAN": 9.89, "PBEsol": 7.75}], "agreement": {"margin": 1.0, "all methods": {"on_each_member's_sign": {"agree": 2, "disagree": 0}, "on_each_pair's_order": {"agree": 0, "disagree": 0, "too_close_to_tell": 1}}, "DD-PBE0 against HSE06": {"on_each_member's_sign": {"agree": 2, "disagree": 0}, "on_each_pair's_order": {"agree": 0, "disagree": 0, "too_close_to_tell": 1}, "mean_difference": -0.3, "mean_absolute_difference_as_percent_of_the_mean_size": 2.5, "mean_absolute_difference_in_changes_between_members_as_percent_of_their_mean_size": null}, "r²SCAN against HSE06": {"on_each_member's_sign": {"agree": 2, "disagree": 0}, "on_each_pair's_order": {"agree": 0, "disagree": 0, "too_close_to_tell": 1}, "mean_difference": -2.28, "mean_absolute_difference_as_percent_of_the_mean_size": 18.8, "mean_absolute_difference_in_changes_between_members_as_percent_of_their_mean_size": null}, "PBEsol against HSE06": {"on_each_member's_sign": {"agree": 2, "disagree": 0}, "on_each_pair's_order": {"agree": 0, "disagree": 0, "too_close_to_tell": 1}, "mean_difference": -4.04, "mean_absolute_difference_as_percent_of_the_mean_size": 33.3, "mean_absolute_difference_in_changes_between_members_as_percent_of_their_mean_size": null}}}]}